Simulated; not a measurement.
{"series": "Pairs of Ge on a site of La with a defect between the sites in hexagonal La2O3, at the charge +2", "what_changes": "the partner", "about": "These values are gathered from the members' own records, and the series may have further members that aren't given here. A pair of members is compared in the methods that have both. The methods disagree on it if two put it in opposite orders, each by more than any stated margin, and it's otherwise too close to tell if one is within that margin. Signs are counted likewise. A percentage is null where the mean size is within the margin. Agreement between methods doesn't show that they're right.", "quantities": [{"quantity": "the relaxation volume with the Fermi level tied to the conduction band's edge, in Å³", "methods_and_checks": ["Plane-wave PAW DFT, from supercells' stresses, with each method on its own lattice. Against measurements, and as a share of their mean size, HSE06 missed the volumes of 12 dopants in Si, Ge, GaAs and diamond by 20% on average, the pressure shifts of 16 levels in Si, Ge, GaAs and InP by 19%, and the traceless dipoles of 6 defects in Si and diamond by 26%, with every clear sign right. Most of those levels' shifts are largely the band's own. No other host was checked, and so no oxide or nitride."], "members": [{"member": "an interstitial H", "HSE06": 6.7, "DD-r²SCAN": 4.8, "r²SCAN": 5.1}, {"member": "an interstitial O", "HSE06": 13.6, "DD-r²SCAN": 10.6, "r²SCAN": 9.0}], "agreement": {"margin": 0.7, "all methods": {"on_each_member's_sign": {"agree": 2, "disagree": 0}, "on_each_pair's_order": {"agree": 1, "disagree": 0}}, "DD-r²SCAN against HSE06": {"on_each_member's_sign": {"agree": 2, "disagree": 0}, "on_each_pair's_order": {"agree": 1, "disagree": 0}, "mean_difference": -2.45, "mean_absolute_difference_as_percent_of_the_mean_size": 24.1, "mean_absolute_difference_in_changes_between_members_as_percent_of_their_mean_size": 15.9}, "r²SCAN against HSE06": {"on_each_member's_sign": {"agree": 2, "disagree": 0}, "on_each_pair's_order": {"agree": 1, "disagree": 0}, "mean_difference": -3.1, "mean_absolute_difference_as_percent_of_the_mean_size": 30.5, "mean_absolute_difference_in_changes_between_members_as_percent_of_their_mean_size": 43.5}}}]}